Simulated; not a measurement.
{"what": "One He atom of 25 eV hits a rearranged form of amorphous Si₃N₄ with F and NH, along the normal, as an ion from a plasma would", "aimed_at": "a point 0.1 Å from the highest Si atom", "series": "Other records change one of the energy, the projectile, the angle, the aim and the surface.", "method": "Born–Oppenheimer dynamics on r²SCAN forces from plane-wave PAW DFT in VASP, at a cutoff of 400 eV, with the PAW files Si_GW, N_GW_new, H_GW, F_GW_new and He_GW, the Γ point, Gaussian smearing of 0.08 eV and no dipole correction. Our script moved the atoms by velocity Verlet, with a varying time step. The slab was relaxed in r²SCAN, to forces of 0.02 eV/Å, and starts at rest, with no thermal or zero-point motion. The He arrives as a neutral atom with 25 eV far from the surface, and stands for an ion that has been neutralised on its way in. The atoms at the slab's back are on weak springs, with friction and a mass of at least 16 daltons, so that they take up the shock as a deep solid would. Atoms over 6.1 Å to the side of the first contact have a weaker friction, which takes up what would have spread sideways, unless the projectile has touched them or they're off their sites. Spin-polarised states are tried as atoms come loose. They're also tried every 70 steps while a bond is broken. If a trial's state is lower, and the atom or group that gains the moment is loose, that gets the difference back as motion, having been pulled back by too high a state. Otherwise the difference is lost. Whatever comes clear of the slab is taken out of the cell, and its energy is corrected for the rest of its way by calculating it and the slab apart. The run ends 60 fs after the last atom had 1 eV or was on its way out, or at a limit of time or steps. It goes on for up to 510 fs after the hardest collision while a halogen, or a projectile heavier than He, is driven in and most of the energy is potential, since it may then rebound. If a bond has changed, an atom other than H is over 2 Å from its place, or the slab has gained or lost an atom, it's then relaxed with its back held, which is a sudden quench.", "surface": "The slab was cut from a glass that learned NEP potentials quenched from the melt, and that r²SCAN+rVV10 relaxed to zero stress. Its lower part is held, and the cut bonds there are capped with H. The learned PET-MAD-S 1.6 annealed both the glass and the slab's top, and r²SCAN+rVV10 then chose among several forms. This is one patch of 1.2 nm² of one glass, whose sites differ from each other and from other patches'. Its top has tetrahedra that share an edge, which may be unusually reactive. All that, and any count in its name, describes the surface as it was first made. A further search with nothing added, on learned potentials and then in DFT, found a rearranged form, which is the start here. Its energy against the first, in eV a cell, is -0.44 in r²SCAN+rVV10, -0.82 in RPBE and -0.46 in rev-vdW-DF2. Back bonds broken: 2 Si–N. New ones: 2 Si–N. Pairs of tetrahedra that share an edge, which may be unusually reactive: 6, against 5 at first. A real surface needn't have this form. For this impact it was repeated sideways, to 2 times the area. The cell is Si₆₂N₈₂F₁₀H₃₆, over 233 Å², and 8.8 Å thick. Here only 54 atoms count as its back, and the rest are free.", "known_errors": "This is one trajectory, and no yield or mean. The first collision changes smoothly with the aim and the energy, but what leaves and what damage stays can change wholly with a shift of a few tenths of an Å, as a real surface's vibrations would bring. The surface is undamaged, where one under a plasma is soon disordered. The electrons stay in their ground state, so an ion's neutralisation energy and any heating of the electrons are left out. Along the part of its path that lies no more than 1 Å outside the slab, Lindhard and Scharff's formula puts the projectile's loss to them at 1.9 eV (8% of its energy), which is only a rough guide for so slow an atom, and ignores the slab's gap, which should lessen it. The usual cells' sizes and frictions were tested with the learned potential NEP89 and a ZBL repulsion, on 780 impacts of Ar at 25 to 75 eV on 13 surfaces, against cells of about 800 to 1,500 atoms, which for the amorphous ones were wider but no deeper. The projectile's fate was the same in 97%, and the energy that it kept differed by a mean 0.4% of the impact's. Where either cell lost an atom off its top, both lost as many in about 70%. The counts of broken bonds differed by 28% of their mean. This sort of impact hasn't been checked against measurements.", "depths": "Depths count down from the host's top, which is the highest atom of its own elements in the slab at rest, outside any loose molecule, and are negative above that. Bonds are judged by distance.", "first_atoms_near_the_line_of_flight_in_r²SCAN": [{"atom": "F", "depth_Å": -0.63, "off_the_line_by_Å": 0.69, "bonded_to": "1 Si", "its_shortest_bond_Å": 1.59, "Bader_charge_e": -0.84}, {"atom": "Si", "depth_Å": 0.82, "off_the_line_by_Å": 0.1, "bonded_to": "3 N and 1 F", "its_shortest_bond_Å": 1.59, "Bader_charge_e": 3.11}, {"atom": "N", "depth_Å": 0.68, "off_the_line_by_Å": 1.72, "bonded_to": "3 Si", "its_shortest_bond_Å": 1.72, "Bader_charge_e": -2.3}, {"atom": "N", "depth_Å": 1.51, "off_the_line_by_Å": 1.53, "bonded_to": "3 Si", "its_shortest_bond_Å": 1.74, "Bader_charge_e": -2.3}], "outcome_in_r²SCAN": "The He is reflected, and keeps 11.02 eV (44.1% of its energy). Nothing else leaves within 253 fs. Once relaxed, atoms of the slab that have moved by over 1 Å: 1 F (it began 0.6 Å above the host's top). The furthest move is 3.19 Å. Bonds between its remaining atoms that are broken: 1 Si–F and 1 N–H. New ones: 1 Si–N and 1 F–H (1.00 to 1.97 Å). Still in the cell, but no longer within a bond's length of the slab: HF.", "the_trajectory_in_r²SCAN": {"fs": 253, "steps": 373, "the_projectile's_greatest_depth_Å": 0.14, "its_closest_approaches_Å": {"F": 1.0, "H": 2.61, "N": 1.39, "Si": 1.44}, "what_came_clear": [{"what": "He", "through": "the top", "clear_after_fs": 57, "kinetic_energy_far_away_eV": 11.02, "degrees_from_the_normal": 62, "turned_by_degrees": 118, "cost_of_the_rest_of_its_way_when_taken_out_eV": 0.0}], "greatest_kinetic_energy_of_one_of_the_slab's_atoms_eV": {"Si": {"in_the_trajectory": 0.98, "from_a_head-on_collision_of_two_free_atoms": 10.92}, "N": {"in_the_trajectory": 1.06, "from_a_head-on_collision_of_two_free_atoms": 17.29}, "F": {"in_the_trajectory": 5.81, "from_a_head-on_collision_of_two_free_atoms": 14.37}, "H": {"in_the_trajectory": 0.88, "from_a_head-on_collision_of_two_free_atoms": 16.07}}, "where_the_energy_is_at_the_end_eV": {"the_motion_of_all_that_left": 11.02, "the_motion_of_all_that_stayed": 4.63, "potential_energy": 5.83, "taken_up_by_friction": 3.89, "lost_by_the_total's_error": -0.37}, "some_steps": {"columns": ["fs", "the projectile's depth, Å", "its kinetic energy, eV", "its nearest atom, Å", "the slab's kinetic energy, eV", "the potential energy, eV"], "rows": [[0.4, -3.37, 24.99, "F 2.82", 0.0, 0.01], [2.2, -2.72, 24.92, "F 2.20", 0.0, 0.08], [4.1, -2.07, 23.92, "F 1.60", 0.0, 1.06], [6.1, -1.43, 16.5, "F 1.09", 0.27, 8.23], [7.1, -1.19, 12.25, "F 1.00", 1.11, 11.72], [8.7, -0.91, 14.82, "F 1.19", 3.48, 6.61], [11.0, -0.61, 17.51, "N 1.63", 4.63, 2.8], [13.3, -0.4, 15.78, "N 1.40", 4.76, 4.43], [23.9, -0.06, 7.79, "F 1.34", 8.82, 8.29], [36.4, -0.57, 10.95, "N 2.77", 6.68, 7.34], [44.9, -1.48, 11.01, "H 2.61", 5.59, 8.39], [56.1, -2.69, 11.02, "F 3.18", 4.28, 9.68], [96.2, null, null, null, 6.62, 7.14], [217.0, null, null, null, 4.28, 7.11]]}}, "the_hardest_collision": {"about": "The step with the greatest force on the projectile, before anything had left. Its potential energy counts from the slab at rest and the projectile far away, and is a single point in each method on r²SCAN's structures.", "fs": 7.1, "depth_Å": -1.19, "nearest_atom": "F", "distance_Å": 1.0, "r²SCAN_force_eV_per_Å": 41.9, "the_projectile's_kinetic_energy_eV": 12.25, "potential_energy_eV": {"r²SCAN": 11.72, "r²SCAN+rVV10": 11.69, "PBEsol": 11.18, "RPBE": 11.72}, "the_methods'_spread": "0.54 eV, which is 2% of the impact's energy"}, "afterwards": {"about": "The slab was relaxed in r²SCAN to forces of 0.06 eV/Å, which can leave a few tenths of an eV of strain. The lasting energy is that of this slab, and of each atom or group that was taken out, relaxed and at rest, over the untouched slab's and the free projectile's. The other methods' are single points on r²SCAN's structures.", "lasting_energy_eV (negative is downhill)": {"r²SCAN": 2.71, "r²SCAN+rVV10": 2.68, "PBEsol": 2.41, "RPBE": 2.5}, "methods_on_its_sign": "they agree", "starting_places_with_no_like_atom_within_1_Å": "1 F", "the_furthest_moves_of_over_1_Å": ["F from 4.21 -1.26 0.61 to 7.40 -1.29 0.69"]}, "starting_structure": {"about": "36 atoms at and beneath the first contact, relaxed in r²SCAN. All places are in Cartesian Å, with x and y from the aim, and z from the host's top. The line of flight crosses x = y = 0 at z = -0.82.", "cell": [[-10.136, 10.854, 0.0], [-11.321, -10.854, 0.0], [0.0, 0.0, 22.8]], "r²SCAN_gap_on_these_k-points_eV": 4.48, "atoms": ["H -0.74 -4.56 0.65", "F -0.57 0.39 0.63", "F 4.21 -1.26 0.61", "N -0.95 -3.81 0.00", "F 0.01 3.48 -0.33", "H -4.29 -0.76 -0.58", "N 0.83 -1.51 -0.68", "F -3.28 1.60 -0.72", "H -3.97 -2.93 -0.75", "Si -0.09 -0.03 -0.82", "Si 4.26 -1.42 -0.97", "Si 0.14 -3.04 -1.05", "N -4.80 -1.24 -1.32", "Si -2.01 -3.96 -1.37", "N 3.33 -2.83 -1.45", "N 0.87 1.25 -1.51", "H 3.93 2.52 -1.72", "N 3.14 -0.34 -1.73", "Si 0.15 2.81 -1.78", "N -1.55 -0.13 -1.82", "Si 2.08 -1.66 -1.86", "N 1.16 -4.24 -1.93", "Si -2.51 1.27 -2.09", "N -1.12 -2.73 -2.20", "N -1.48 2.64 -2.41", "Si 2.34 0.97 -2.44", "N 3.35 2.30 -2.53", "N 1.06 3.92 -2.77", "Si -4.30 -0.97 -2.95", "Si -1.52 -1.33 -3.12", "N -3.85 0.73 -3.13", "N 1.21 -1.76 -3.31", "N -3.04 -1.89 -3.71", "N 1.73 0.82 -4.09", "N -0.88 -0.31 -4.52", "Si 0.84 -0.61 -4.52"]}, "run_times": ["r²SCAN relaxation in VASP, 2 runs (190 atoms): 3,212 to 3,741 s each on 32 vCPUs (AMD EPYC, Intel Xeon).", "single points of a free atom or molecule in VASP, in several spin states (r²SCAN) (1 atoms): 33 s on 16 vCPUs (AMD EPYC).", "a leg of a r²SCAN trajectory in VASP, 5 runs (191 atoms): 1,670 to 7,591 s each on 32 vCPUs (AMD EPYC, Intel Xeon).", "r²SCAN relaxation in VASP, after an impact (190 atoms): 6,139 s on 32 vCPUs (Intel Xeon).", "single points in VASP (r²SCAN, r²SCAN+rVV10, PBEsol, RPBE), 3 runs (190 to 191 atoms): 376 to 666 s each on 32 vCPUs (AMD EPYC, Intel Xeon).", "single points of a free atom or molecule in VASP, in several spin states (r²SCAN, r²SCAN+rVV10, PBEsol, RPBE) (1 atoms): 79 s on 16 vCPUs (AMD EPYC).", "r²SCAN single point in VASP, with Bader's charges by critic2 (190 atoms): 361 s on 32 vCPUs (AMD EPYC)."]}